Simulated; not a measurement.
{"material": "A monolayer of NbOClI (Cl and I on alternate bridges, with the metals paired across Cl), of NbOI₂'s type, with 180° walls", "series": ["180° walls in monolayers of NbOI₂'s type, with Nb, X and I (X and I on alternate bridges, with the metals paired across X): the element X changes", "180° walls in monolayers of NbOI₂'s type, with Nb, Cl and X (Cl and X on alternate bridges, with the metals paired across Cl): the element X changes"], "method": "Plane-wave PAW DFT in VASP, with static nuclei and no spin or spin–orbit coupling, for a free-standing layer. The layer's type of structure is assumed, and it may never have been made in that form. Stripes of the two polarities, with two uncharged walls along the first lattice vector, are relaxed in r²SCAN+rVV10 and PBEsol, each on its own uniform layer's lattice, at 500 eV and 7×2 k-points in the wider cell. The starts aren't shaken, so a wall may be at a minimum or at the top of its barrier to motion, and no reconstruction was searched for. The FFT grids are set by hand, so that compared runs share them, and VASP warns wherever one is under its accurate size.", "definitions": "The layer has metal–oxygen chains along x, which halogens bridge along y, in a rectangular cell of 8 atoms. Its polar shift is the metals' along x, from midway between their oxygens. The pairing is the difference between the long and short metal–metal distances along y. A wall's energy is half the stripes' over the uniform layer's in the same cell, per length, and is negative if stripes are preferred. It's a lone wall's only where the stripes reach nearly the whole uniform shift. Its width is twice the uniform shift over the steepest gradient between rows, and so can't be much under their spacing.", "known_errors": ["These walls weren't checked against measurements. Their energy follows the depth of the polar well, which differs widely between the methods."], "walls that start within a pair of chains, in a period of 2 cells": {"energy_of_a_wall_meV_per_A": {"r²SCAN+rVV10": 0.95, "PBEsol": 0.47}, "share_of_the_uniform_shift_that_the_stripes_reach": {"r²SCAN+rVV10": 0.94, "PBEsol": 0.89}, "r²SCAN+rVV10": {"distance_between_walls_A": 7.2, "polar_shift_of_each_row_A": [-0.098, 0.098, 0.098, -0.098], "polar_shift_with_no_walls_A": 0.105}}, "walls that start within a pair of chains, in a period of 4 cells": {"energy_of_a_wall_meV_per_A": {"r²SCAN+rVV10": 0.95, "PBEsol": 0.46}, "width_A": {"r²SCAN+rVV10": 3.1, "PBEsol": 3.3}, "share_of_the_uniform_shift_that_the_stripes_reach": {"r²SCAN+rVV10": 1.0, "PBEsol": 0.99}, "r²SCAN+rVV10": {"distance_between_walls_A": 14.4, "polar_shift_of_each_row_A": [-0.098, 0.098, 0.104, 0.104, 0.098, -0.098, -0.104, -0.104], "polar_shift_with_no_walls_A": 0.105}}, "walls that start between two pairs of chains, in a period of 2 cells": {"energy_of_a_wall_meV_per_A": {"r²SCAN+rVV10": -0.02, "PBEsol": -0.04}, "share_of_the_uniform_shift_that_the_stripes_reach": {"r²SCAN+rVV10": 0.99, "PBEsol": 0.96}, "r²SCAN+rVV10": {"distance_between_walls_A": 7.2, "polar_shift_of_each_row_A": [-0.103, -0.103, 0.103, 0.103], "polar_shift_with_no_walls_A": 0.105}}, "walls that start between two pairs of chains, in a period of 4 cells": {"energy_of_a_wall_meV_per_A": {"r²SCAN+rVV10": 0.0, "PBEsol": -0.03}, "width_A": {"r²SCAN+rVV10": 4.3, "PBEsol": 4.4}, "share_of_the_uniform_shift_that_the_stripes_reach": {"r²SCAN+rVV10": 1.0, "PBEsol": 0.99}, "r²SCAN+rVV10": {"distance_between_walls_A": 14.4, "polar_shift_of_each_row_A": [-0.104, -0.104, 0.104, 0.104, 0.104, 0.104, -0.104, -0.104], "polar_shift_with_no_walls_A": 0.105}}, "lower_wall_in_the_wider_stripes": {"r²SCAN+rVV10": "between two pairs of chains", "PBEsol": "between two pairs of chains"}, "methods_agree_on_its_energy's_sign": "too small to tell", "r²SCAN+rVV10_structure_of_the_wider_stripes_with_walls_between_two_pairs_of_chains": {"cell_A": [[3.8757, 0.0, 0.0], [0.0, 28.7078, 0.0], [0.0, 0.0, 18.0]], "fractional_positions": {"Nb": "0.9781 0.9489 0.5000; 0.9785 0.0511 0.5000; 0.0470 0.1989 0.5000; 0.0474 0.3011 0.5000; 0.0474 0.4489 0.5000; 0.0470 0.5511 0.5000; 0.9785 0.6989 0.5000; 0.9781 0.8011 0.5000", "O": "0.5049 0.9471 0.5000; 0.5052 0.0529 0.5000; 0.5202 0.1971 0.5000; 0.5205 0.3029 0.5000; 0.5205 0.4471 0.5000; 0.5202 0.5529 0.5000; 0.5052 0.6971 0.5000; 0.5049 0.8029 0.5000", "Cl": "0.0090 0.0000 0.6088; 0.0090 0.0000 0.3912; 0.0165 0.2500 0.6088; 0.0165 0.2500 0.3912; 0.0165 0.5000 0.6088; 0.0165 0.5000 0.3912; 0.0090 0.7500 0.6088; 0.0090 0.7500 0.3912", "I": "0.0127 0.1250 0.6081; 0.0127 0.1250 0.3919; 0.0125 0.3750 0.6081; 0.0125 0.3750 0.3919; 0.0127 0.6250 0.6081; 0.0127 0.6250 0.3919; 0.0130 0.8750 0.6081; 0.0130 0.8750 0.3919"}}, "notes_on_the_results": {"doubts": ["No result for LDA: The layer has no polar well, and so no wall."]}, "run_times": ["r²SCAN+rVV10 relaxation in VASP, 7 runs (8 to 16 atoms): 538 to 5,963 s each on 16 vCPUs (AMD EPYC).", "r²SCAN+rVV10 relaxation in VASP, 4 runs (8 to 32 atoms): 1,795 to 12,031 s each on 32 vCPUs (AMD EPYC, Intel Xeon).", "PBEsol relaxation in VASP, 6 runs (8 to 16 atoms): 234 to 1,675 s each on 16 vCPUs (AMD EPYC).", "PBEsol relaxation in VASP, 3 runs (32 atoms): 459 to 2,071 s each on 32 vCPUs (AMD EPYC, Intel Xeon).", "LDA relaxation in VASP, 2 runs (8 atoms): 122 to 975 s each on 16 vCPUs (AMD EPYC)."]}